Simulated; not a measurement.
{"material": "P4/nmm TaMoN(001) on F-43m AlSb(100)", "family": "metals on semiconductors and insulators", "design": {"substrate": "AlSb", "film": "TaMoN", "fit": 1}, "method": "One abrupt interface between two stoichiometric slabs in vacuum, at 0 K, with the film strained to the substrate. Indices are on the axes of each space group's standard setting. Each crystal was relaxed beforehand in r²SCAN+rVV10 in VASP. The learned potential PET-MAD ranked its faces and endings, and with D3 chose the arrangement, and but for magnetic metals and some other magnets set the film's thinning and inner displacements and each slab's far face, which DFT holds as they are. r²SCAN+rVV10 in our DFT code (PAW, 480 eV, dipole correction) relaxed up to 6 Å on each side of the interface, and the same atoms of each slab alone, for up to three pairs of endings. The values are those of the pair with the highest work of separation less the cost of its two cuts, which is the potential's less what the bare slabs gain in DFT. Band edges are those of the unstrained bulk crystals in HSE06, plus any spin–orbit shift from r²SCAN in VASP, lined up by the atoms' potentials in each slab's middle, and followed to the interface along any field there.", "check_against_measurements": {"summary": "The barriers were compared with published measurements on 249 pairs, whatever face was measured and with a pair's two barriers related by its measured gap, and were 0.45 eV off for electrons and 0.53 for holes (root mean square), with the largest misses on wide gaps. Their differences between two substrates under one metal beat predicting none, though for electrons only narrowly without the gaps of over 5 eV, but those between two metals on one substrate didn't: they were 0.44 eV off against 0.38, though 70% of those measured at 0.2 eV or more had the right sign. The works were compared with those of 62 pairs, mostly from liquid drops on ceramics or glass and then raised by 28% (the median by which the solid metals' calculated surface energies exceed their liquids' measured surface tensions), and were 0.76 J/m² too high on average, most of all on nitrides, SiC and diamond, and their differences were worse than predicting none (1.04 against 0.54 J/m²). The dipole is unchecked. Where two metals' barriers were calculated to differ by 0.65 eV or more, the measured difference was typically a third of that, so a ranking of metals is the calculation's, and may not hold in real contacts. The 25 electron barriers that were calculated at 0.6 eV or less, with 1.5 eV or more for holes, were 0.5 eV too low on average. About a fifth of the library was added after this comparison: most of its magnets, ordered alloys and semimetals, every crystal of over 24 atoms, and those with Pr, Nd or a noble gas. Eleven electron barriers with those metals, seven of them Cr's, were then 0.77 eV off, or 0.43 without Cr on BN, which was 2.2 eV too low. Three more were stopped unfinished.", "properties": {"electron barrier": {"bar": "missed, with an error in a change of substrate of 0.63 eV, against a bar of 0.40 and 1.31 for predicting no change", "least_change_taken_as_resolved": "0.65 eV"}, "hole barrier": {"bar": "missed, with an error in a change of substrate of 0.80 eV, against a bar of 0.40 and 1.71 for predicting no change", "least_change_taken_as_resolved": "0.8 eV"}}, "failed": {"a barrier's change between two metals on one substrate": "an error of 0.44 eV, against a bar of 0.40 and 0.38 for predicting no change", "work of separation": "an error in a change of 1.04 J/m², against a bar of 0.45 and 0.54 for predicting no change"}}, "known_limit": "Against measurements of liquid metals on crystals with a gap, this method's works of separation did worse than predicting no change. They are those of ideal, clean faces, and can be many times the measured ones, above all on diamond, SiC and nitrides. Our DFT code often warns that a k-mesh, which is shifted off Γ, lacks the crystal's symmetry. For 107 bulk crystals with that warning, the HSE06 gaps were within 0.1 eV of VASP's. Its effect on the slabs is untested.", "warnings": ["Nothing tests how far the two crystals would react in time, or whether this interface could be grown. Other faces, endings or oxygen contents can give very different values."], "caution": "Some of these results are doubtful; see the notes after them.", "substrate": {"formula": "AlSb", "space_group": "F-43m", "lattice_lengths_A": [6.165, 6.165, 6.165], "face": "(100)", "cells_in_the_ending": 2, "outer_planes_before_relaxing": "Al, Sb₂ at 1.5 Å", "on_the_relaxed_bare_face": "each element's outermost atom lies at a depth of 0.0 Å for Sb and 0.4 Å for Al", "hse06_gap_eV": 1.55, "r2scan_rvv10_gap_without_spin_orbit_coupling_eV": 1.45, "spin_orbit_coupling_included": true, "bare_ionisation_energy_eV": 5.19, "bare_electron_affinity_eV": 3.64}, "film": {"formula": "TaMoN", "space_group": "P4/nmm", "lattice_lengths_A": [3.072, 3.072, 7.81], "face": "(001)", "cells_in_the_ending": 1, "outer_planes_before_relaxing": "N, Ta at 0.3 Å, Mo at 2.2 Å", "on_the_relaxed_bare_face": "each element's outermost atom lies at a depth of 0.0 Å for N, 0.4 Å for Ta and 2.2 Å for Mo", "note": "The lattice lengths are the unstrained crystal's, and the bare levels the strained film's.", "bare_work_function_eV": 2.77}, "fit": "4 cells of TaMoN(001) on 2 of AlSb(100), with [010] along [001], in 38.0 Å² and 80 atoms; the film is strained by +0.4% and +0.4% in the plane and +0.0% along its normal", "values": {"electron_barrier_eV": 1.03, "hole_barrier_eV": 0.53, "work_of_separation_J_per_m2": 1.41, "shortest_distance_across_A": 1.92, "interface_dipole_eV": -1.9}, "standard_errors": {}, "definitions": {"electron_barrier_eV": "The substrate's conduction edge less the Fermi level.", "hole_barrier_eV": "The Fermi level less the substrate's valence edge.", "work_of_separation_J_per_m2": "The energy to part the interface into two relaxed slabs, with the film still strained.", "shortest_distance_across_A": "The shortest distance between an atom of the substrate and one of the film.", "interface_dipole_eV": "How far joining raises the film's levels against the substrate's, from where a common vacuum level puts them."}, "search": ["the learned potential PET-MAD, with D3's dispersion, relaxed 32 placings of 2 pairs of endings, and has a work of separation of 1.31 J/m² for this one", "AlSb(100) is made neutral by a partly filled outer plane, and ends, before relaxing and in 2 cells of its face, in Al, Sb₂ at 1.5 Å", "TaMoN ends, before relaxing and in one cell of its face, in N, Ta at 0.3 Å, Mo at 2.2 Å"], "other_endings": ["in the same DFT with AlSb ending in Sb, Al₂ at 1.5 Å, which ranks 0.57 J/m² behind: electron barrier 1.28 eV, hole barrier 0.27 eV, dipole −2.62 eV and work of separation 1.15 J/m², with a bare ionisation energy of 5.65 eV for AlSb and N–Sb nearest across (its joined cell's furthest atom, of Sb, moved 1.28 Å; less sure, for a field in a slab, states deep in a bare slab's gap and a rearranged joined cell)"], "bonding": "shortest distance across 1.92 Å (N–Al, the film's atom first); contacts within 1.17 times their covalent radii and 0.7 Å of both atoms' shortest: N–Al 2.6 per nm² at 1.92 Å, Ta–Sb 5.3 per nm² at 3.00 Å", "structure": {"cell_A": [[4.359, 4.359, 0.0], [-4.359, 4.359, 0.0], [0.0, 0.0, 51.2]], "symbols": "Al Sb Sb Al Al Sb Sb Al Al Sb Sb Al Al Sb Sb Al Al Sb Sb Al Al Sb Sb Al Al Sb Sb Al Al Sb Sb Al N Ta Mo Mo Ta N N Ta Mo Mo Ta N N Ta Mo Mo Ta N N Ta Mo Mo Ta N N Ta Mo Mo Ta N N Ta Mo Mo Ta N N Ta Mo Mo Ta N N Ta Mo Mo Ta N", "substrate_atoms": 32, "positions_from_the_learned_potential_A": [[0.01, 0.04, 7.32], [1.92, 4.37, 6.58], [-1.9, 4.37, 6.59], [-2.16, 6.55, 8.17], [-2.18, 2.19, 8.17], [0.01, 2.14, 9.76], [0.01, 6.58, 9.76], [-0.0, 0.0, 11.3], [-0.0, 4.36, 11.3], [2.18, 4.36, 12.84], [-2.18, 4.36, 12.84], [-2.18, 6.54, 14.38], [-2.18, 2.18, 14.38], [0.0, 2.18, 15.92], [0.0, 6.54, 15.92], [0.0, 0.0, 17.46], [-0.0, 4.36, 17.46], [2.18, 4.36, 19.0], [-2.18, 4.36, 19.0], [-2.18, 6.54, 20.54], [-2.18, 2.18, 20.54], [0.0, 2.18, 22.09], [0.0, 6.54, 22.09], [0.0, 0.0, 23.63], [-0.0, 4.36, 23.63], [2.16, 4.36, 25.16], [-2.16, 4.35, 25.16], [-2.18, 6.54, 26.7], [2.18, 6.53, 26.7], [0.0, 1.86, 28.24], [-0.0, 6.84, 28.24], [-0.0, 4.35, 29.0], [2.16, 4.35, 44.62], [2.16, 2.17, 44.26], [2.16, 4.35, 42.43], [2.16, 2.17, 40.95], [2.16, 4.36, 39.12], [2.16, 2.18, 38.78], [2.16, 4.36, 36.86], [2.16, 2.18, 36.52], [2.15, 4.35, 34.69], [2.16, 2.17, 33.22], [2.21, 4.35, 31.39], [2.17, 2.17, 31.06], [-0.02, 2.17, 44.62], [4.34, 4.35, 44.26], [-0.02, 2.17, 42.43], [4.34, 4.35, 40.95], [-0.02, 2.18, 39.12], [4.34, 4.36, 38.78], [-0.02, 2.18, 36.86], [4.34, 4.36, 36.52], [-0.02, 2.18, 34.7], [4.34, 4.35, 33.25], [-0.02, 2.12, 31.26], [4.34, 4.35, 31.1], [-0.02, 6.53, 44.62], [-0.02, 4.35, 44.26], [-0.02, 6.53, 42.43], [-0.02, 4.35, 40.95], [-0.02, 6.54, 39.12], [-0.02, 4.36, 38.78], [-0.02, 6.54, 36.86], [-0.02, 4.36, 36.52], [-0.02, 6.52, 34.7], [-0.02, 4.35, 33.15], [-0.01, 6.59, 31.26], [-0.02, 4.35, 30.94], [-2.2, 4.35, 44.62], [2.16, 6.53, 44.26], [-2.2, 4.35, 42.43], [2.16, 6.53, 40.95], [-2.2, 4.36, 39.12], [2.16, 6.54, 38.78], [-2.2, 4.36, 36.86], [2.16, 6.54, 36.52], [-2.19, 4.35, 34.69], [2.16, 6.53, 33.21], [-2.24, 4.36, 31.39], [2.17, 6.53, 31.06]], "relaxed_positions_A": [[0.01, 0.04, 7.32], [1.92, 4.37, 6.58], [-1.9, 4.37, 6.59], [-2.16, 6.55, 8.17], [-2.18, 2.19, 8.17], [0.01, 2.14, 9.76], [0.01, 6.58, 9.76], [0.0, 0.0, 11.3], [0.0, 4.36, 11.3], [2.18, 4.36, 12.84], [-2.18, 4.36, 12.84], [-2.18, 6.54, 14.38], [-2.18, 2.18, 14.38], [0.0, 2.18, 15.92], [0.0, 6.54, 15.92], [0.0, 0.0, 17.46], [0.0, 4.36, 17.46], [2.18, 4.36, 19.0], [-2.18, 4.36, 19.0], [-2.18, 6.54, 20.54], [-2.18, 2.18, 20.54], [0.0, 2.18, 22.09], [0.0, 6.54, 22.09], [0.0, 0.0, 23.63], [0.0, 4.36, 23.63], [2.16, 4.36, 25.17], [-2.17, 4.36, 25.17], [-2.18, 6.54, 26.73], [2.18, 6.54, 26.72], [-0.01, 1.87, 28.25], [-0.01, 6.84, 28.26], [0.01, 4.35, 29.0], [2.16, 4.35, 44.6], [2.16, 2.17, 44.23], [2.16, 4.35, 42.41], [2.16, 2.17, 40.93], [2.17, 4.35, 39.09], [2.17, 2.17, 38.75], [2.17, 4.35, 36.84], [2.17, 2.17, 36.5], [2.16, 4.35, 34.65], [2.17, 2.17, 33.17], [2.21, 4.35, 31.35], [2.17, 2.17, 31.02], [-0.02, 2.17, 44.6], [4.34, 4.35, 44.23], [-0.02, 2.17, 42.41], [4.34, 4.35, 40.93], [-0.01, 2.17, 39.09], [4.35, 4.35, 38.75], [-0.01, 2.17, 36.84], [4.35, 4.35, 36.5], [-0.01, 2.18, 34.66], [4.35, 4.35, 33.21], [-0.01, 2.12, 31.24], [4.35, 4.35, 31.06], [-0.02, 6.53, 44.6], [-0.02, 4.35, 44.23], [-0.02, 6.53, 42.41], [-0.02, 4.35, 40.93], [-0.01, 6.53, 39.09], [-0.01, 4.35, 38.75], [-0.01, 6.53, 36.84], [-0.01, 4.35, 36.5], [-0.01, 6.52, 34.66], [-0.01, 4.35, 33.11], [-0.01, 6.59, 31.24], [-0.01, 4.35, 30.92], [-2.2, 4.35, 44.6], [2.16, 6.53, 44.23], [-2.2, 4.35, 42.41], [2.16, 6.53, 40.93], [-2.19, 4.35, 39.09], [2.17, 6.53, 38.75], [-2.19, 4.35, 36.84], [2.17, 6.53, 36.5], [-2.18, 4.35, 34.65], [2.17, 6.53, 33.17], [-2.23, 4.35, 31.35], [2.17, 6.53, 31.02]], "largest_force_eV_per_A": 0.018}, "notes_on_the_results": {"warnings": ["Alone, the slab of AlSb has states deep in its gap, as a face that isn't fully reconstructed does. Its bare levels, the dipole and the work may therefore be far from a real surface's, and so may the line-up where the crystals hardly bond.", "Alone, the slab of AlSb has rearranged, moving an atom of Al by 1.8 Å. Its bare levels are that slab's, and the work is measured against it."]}, "run_times": ["structure search with the learned potential PET-MAD and D3 (80 atoms): 127 s on 16 vCPUs (Intel Xeon).", "r²SCAN+rVV10 potentials and edges of a bulk crystal in our DFT code (2 atoms): 8 s on 16 vCPUs (AMD EPYC).", "HSE06 band edges of a bulk crystal in our DFT code (2 atoms): 15 s on 16 vCPUs (AMD EPYC).", "r²SCAN+rVV10 relaxation of a slab in our DFT code, 5 runs (32 to 80 atoms): 44 to 409 s each on 16 vCPUs (AMD EPYC, Intel Xeon).", "r²SCAN+rVV10 single point of a slab in our DFT code, 5 runs (32 to 80 atoms): 32 to 156 s each on 16 vCPUs (AMD EPYC)."]}